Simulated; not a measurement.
{"reaction": "MoO2Cl2 + SiH2Cl2 → MoO(SiH2ClO)Cl3", "what": "Addition in the gas: the Si–Cl bond of SiH2Cl2 adds across Mo=O, with Cl going to Mo.", "about": "One reaction of two uncharged molecules in the gas. The first is a precursor for atomic layer or chemical vapour deposition, a fragment of one or the product of its earlier exchanges, and the other a co-reactant, etchant, by-product or radical that it may meet. Such reactions run where doses overlap, and are only analogues of those on a surface. The reaction was listed by rule, so the same pair may react faster in another way, and its molecules may never have been made. Each is taken as a monomer, though some, such as BH3 and many of Al's, dimerise. Formulas show which atoms are joined, and no multiple bonds.", "method": {"program": "PySCF 2.15.1, in Gaussian basis sets with density fitting. Elements beyond Kr have scalar-relativistic core potentials, and lighter ones no relativity.", "search": "The learned potential OrbMol-v2 searched each molecule's shapes, conformers and spins. It sought the path from random guesses with the bonds half made, and by drawing the free molecules together, and followed each saddle down on both sides. Isomers of one complex are taken to interconvert freely.", "structures": "The lowest few forms of each molecule and the lowest path's saddles were relaxed in ωB97X-D3(BJ), in def2-TZVP with def2-SVP on C and H. So were that path's intermediates, and the reactants' complex and the deepest one where the potential binds them by over 34 kJ/mol, in one whole spin. That functional also gave the harmonic vibrations (by finite differences), the dipoles, the Mayer bond orders and the Hirshfeld charges, whose free atoms are spherical, spin-restricted Hartree–Fock ones.", "energies": "Single points on those structures in def2-TZVPD, with no counterpoise correction. ωB97M-V is the main method, and each molecule has the spin that is lowest in it. Open shells are unrestricted, and so is a singlet saddle, pair's complex or molecule with a partly filled d shell, where ωB97X-D3(BJ) finds that lower. Those states were tested for stability only in that functional, from which the others start. The d⁰ molecules of Cr, Ru and Os were tested too, unless a doubt says otherwise, but are taken as open shells only where all four functionals prefer that by 8 kJ/mol or more, since exact exchange favours it. Other singlet molecules are restricted and untested. r²SCAN has no exact exchange, and usually puts barriers too low. Spin–orbit coupling is left out, but for the levels of free O, OH and halogen atoms, which are from separate first-order PBE0 runs in our DFT code.", "CCSD(T)": "On restricted Hartree–Fock orbitals with a frozen core, in def2-TZVPP, plus MP2's change on going to def2-QZVPP. It isn't extrapolated to a complete basis. Transition metals' outer s and p shells, and the d shells of Ga to Br and In to I, are correlated in these valence bases with no counterpoise correction, which overbinds their saddles and complexes (by up to 26 kJ/mol, or 39%, in a few tests in MP2).", "thermal_terms": "Ideal gases at 1 bar, of rigid rotors with unscaled harmonic vibrations, each in one conformer. The entropy of modes under about 100 cm⁻¹ is damped by Grimme's formula. All the methods share these terms.", "rates": "Transition-state theory from the free reactants over each saddle, with Eckart's tunnelling. That is in series with their meeting, as hard spheres 5 Å across, and with the products' parting, by detailed balance with such a meeting (or for a single product, with its falling apart at kT/h). They're forward rates, in the limit of high pressure, with any complex in a steady state. An error of 10 kJ/mol changes one eightfold at 300 °C. The shared entropies' error can be tenfold too, and isn't in the spread."}, "known_errors": ["Against measurements on small molecules, ωB97M-V missed three of our five marks. Its reaction enthalpies are off by 7 kJ/mol on average (8%) in 27 cases with no transition metal, which passed, and by 20 (24%) in 14 with one, which missed. Its 16 rates of abstraction are off threefold on average, which passed. Its 12 other rates are off twentyfold, and their changes between like cases by 106%, which missed. The worst are its only two of transition metals: Ti(NMe2)4 with NH3 is ten million times too slow, for no known reason, and Fe(CO)4 with H2, which changes spin, 20,000 times too fast. Its 20 activation energies are off by 7 kJ/mol (42%), which missed. In that order CCSD(T), which lacks that Ti case, is off by 6%, 16%, elevenfold, eightfold and 21%. Four more cases have no calculated rate. Nearly all the rates are of silanes and germanes, and none is of Mo, W, Ru, Rh or Ir, nor of an exchange between centres, a silylation, an addition to an oxo or a transfer of O.", "In 47 random cases with a rate, most of them small, a separate search from other random starts gave one over ten times higher in 1 (2%), by 300,000 times, and over ten times lower in 2.", "DFT refines only the potential's lowest saddle for a stage, unless that fails. "], "molecules": {"MoO2Cl2": {"spin": "singlet", "charges_e": ["Mo +0.89"], "dipole_D": 1.02, "symmetry_number": 2}, "SiH2Cl2": {"spin": "singlet", "reacting_bonds": ["Si–Cl 2.04 Å, order 1.18"], "charges_e": ["Si +0.35"], "dipole_D": 1.23, "symmetry_number": 2}, "MoO(SiH2ClO)Cl3": {"spin": "singlet", "reacting_bonds": ["Mo–Cl 2.30 Å, order 1.04", "Si–O 1.66 Å, order 1.02"], "charges_e": ["Mo +0.86", "Si +0.42"], "dipole_D": 2.94, "symmetry_number": 1}}, "the_parted_bond_in_the_product": "Si–Cl 3.49 Å, order 0.00", "reaction_enthalpy_at_298_K_kJ_mol": {"ωB97M-V": -14.1, "PW6B95-D3(BJ)": -24.2, "PBE0-D3(BJ)": -19.8, "r²SCAN-D4": -26.2, "CCSD(T)": -6.0, "range": "20.2 kJ/mol, 112% of their mean size", "signs": "agree"}, "of_which_zero_point_kJ_mol": 4.3, "reaction_entropy_at_298_K_J_mol_K": -167.2, "ωB97M-V_reaction_free_energy_at_1_bar_kJ_mol": {"100 °C": 49.2, "200 °C": 67.2, "300 °C": 85.2, "400 °C": 103.1}, "paths": [{"whole_spin": "singlet", "tries": 192, "path": "The lowest found. A lower one may exist.", "stages": [{"saddle_between": "the reactants' complex and the product, by descents in DFT", "imaginary_mode_cm-1": "169i", "enthalpy_over_the_free_reactants_at_298_K_kJ_mol": {"ωB97M-V": 75.6, "PW6B95-D3(BJ)": 63.7, "PBE0-D3(BJ)": 65.5, "r²SCAN-D4": 63.4, "CCSD(T)": 81.4, "range": "18.0 kJ/mol, 26% of their mean size", "signs": "agree"}, "of_which_zero_point_kJ_mol": 3.8, "entropy_at_298_K_J_mol_K": -179.8, "parting": ["Si–Cl 2.36 Å, order 0.58"], "forming": ["Mo–Cl 2.48 Å, order 0.66", "Si–O 1.83 Å, order 0.66"], "charge_on_the_first_reactants_atoms_e": 0.04, "structure_Å": "Mo 0.00 0.00 0.00; Cl -0.79 1.77 1.12; Cl -2.07 -0.90 -0.27; O 1.28 0.80 -0.92; O 0.75 -0.94 1.11; Cl 2.62 -0.87 -4.10; Si 1.88 0.41 -2.61; H 0.98 1.31 -3.33; H 3.20 0.93 -2.20; Cl 0.38 -1.32 -2.06"}]}], "rates": {"°C": [100, 200, 300, 400], "log10_rate_constant_cm3_per_molecule_and_s": {"ωB97M-V": [-26.5, -24.1, -22.5, -21.4], "PW6B95-D3(BJ)": [-24.8, -22.8, -21.4, -20.5], "PBE0-D3(BJ)": [-25.0, -23.0, -21.6, -20.6], "r²SCAN-D4": [-24.8, -22.8, -21.4, -20.5], "CCSD(T)": [-27.3, -24.7, -23.1, -21.9], "range": [2.5, 1.9, 1.7, 1.4]}, "ωB97M-V_log10_chance_per_collision": [-16.9, -14.6, -13.1, -12.0], "ωB97M-V_limited_at_300_°C_by": "a saddle", "ωB97M-V_tunnelling_factor_at_the_highest_saddle": [1.0, 1.0, 1.0, 1.0]}, "doubts": ["A single product has to lose its energy in collisions, so at a reactor's low pressure the rate can be far lower, or the product may fall apart in another way."], "run_times": ["search over shapes, conformers and spins, with the learned potential OrbMol-v2, 3 runs (5 to 10 atoms): 13 to 44 s each on 4 vCPUs (AMD EPYC, Intel Xeon).", "ωB97X-D3(BJ) relaxations and vibrations, and single points in four functionals, in PySCF (5 atoms): 182 s on 8 vCPUs (Intel Xeon).", "ωB97X-D3(BJ) relaxations and vibrations, and single points in four functionals, in PySCF (5 atoms): 66 s on 4 vCPUs (AMD EPYC).", "ωB97X-D3(BJ) relaxations and vibrations, and single points in four functionals, in PySCF (10 atoms): 1,163 s on 16 vCPUs (AMD EPYC).", "search for a reaction's path, with the learned potential OrbMol-v2, 2 runs (10 atoms): 186 to 312 s each on 16 vCPUs (AMD EPYC).", "ωB97X-D3(BJ) saddle search and vibrations, and single points in four functionals, in PySCF (10 atoms): 1,697 s on 16 vCPUs (Intel Xeon).", "CCSD(T) in a triple-zeta basis, and MP2 in that and a quadruple-zeta one, in PySCF, 2 runs (10 atoms): 3,111 to 3,365 s each on 16 vCPUs (AMD EPYC, Intel Xeon).", "CCSD(T) in a triple-zeta basis, and MP2 in that and a quadruple-zeta one, in PySCF (5 atoms): 304 s on 8 vCPUs (AMD EPYC).", "CCSD(T) in a triple-zeta basis, and MP2 in that and a quadruple-zeta one, in PySCF (5 atoms): 63 s on 4 vCPUs (AMD EPYC)."]}